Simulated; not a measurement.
{"subject": "Diffusion of Cu along the Σ3 (112)[1-10] symmetric tilt boundary of Al (fcc)", "series": ["Solutes and the host's own atoms diffusing along the Σ3 (112)[1-10] symmetric tilt boundary of Al (fcc), in which the moving element changes", "Diffusion of Cu along grain boundaries of Al (fcc), in which the boundary changes", "Diffusion of Cu along the Σ3 (112)[1-10] symmetric tilt boundary of metals, in which the host changes"], "method": "Plane-wave PAW r²SCAN, at a cutoff of 450 eV, with no spin–orbit coupling, zero-point energy, tunnelling or entropy. The periodic cell has 128 sites and one defect, 8.9 Å from its images. Its size is fixed, as are the atoms at its second boundary, 13.4 Å away. The perfect crystal's cell has 108 sites, and meshes that are about as dense. A learned potential proposed the defect's forms and the hops between them, some of several atoms at once, within about 4.5 Å of the boundary. An optimiser of ours then relaxed on r²SCAN's forces the forms that might be lowest, and the forms and saddles of the lowest routes, aiming at 0.03 eV/Å, on 4 k-points and with a Gaussian smearing of 0.25 eV. Those runs had no spin. It passed by those of the host's hops that the potential, corrected by the case's DFT results, put about 0.3 eV or more under their route's top. Hops in which atoms pass from site to site in a ring round the cell were left out. Each relaxed hop was traced from end to end, in steps that move no atom by more than about 1 Å, so a short one may have no points but its ends and its top. No frequencies were calculated. Each energy is a single point on 26 k-points, with a search for lower electronic states, extrapolated from a smearing of 0.15 eV. There the program solves a few k-points and interpolates to the rest, and the search's trials take a coarser mesh. The other methods are such single points on r²SCAN's deciding structures, on 26 k-points, scaled to their own volume of Al: PBEsol (360 eV, lengths × 1.0048) and RPBE (360 eV, lengths × 1.0177). Lengths, charges and moments are r²SCAN's. A route is a chain of hops that carries Cu on without end, at least partly along the named direction, and its migration barrier is its highest point over that defect's lowest form. A guest and its vacancy or extra atom travel together, within about half the cell's width, so routes on which they part are left out. Each activation energy counts from the lowest state in its own cell, so where the boundary binds the mover it can have a higher one than the crystal and still carry more. An activation energy adds the cost of forming that defect from the lowest state of Cu in the same cell, with the host's atoms taken from or given to the perfect crystal.", "known_errors": "In random cases without a gap, a second search, twice as hard and on another potential, changed the easiest direction's value by 0.03 eV on average (2% of the mean value), and by over 0.1 eV in 4 of 32, and the other direction's by 0.02 eV on average (1% of the mean value), and by over 0.1 eV in 3 of 32. In tests, mostly of metals' grain boundaries, a new search in a cell of about twice the area changed the easiest direction's value by 0.15 eV on average (8% of the mean value), and by over 0.1 eV in 7 of 12, and the other direction's by 0.13 eV on average (6% of the mean value), and by over 0.1 eV in 3 of 11. One ordered boundary or interface at 0 K isn't a real one, which is more disordered and has many routes.", "lab_check": "This sort missed its lab check, of activation energies in metals. Differences between guests in one metal were off by 0.41 eV, or 148% of their measured size. Differences between metals' self-diffusion were off by 0.50 eV, or 54% of their measured size. Most guests' measurements are of the triple product, which includes segregation, and were compared with the route's top over the guest in the perfect crystal. The median of three of our higher-energy boundaries stood for a polycrystal. Each was taken in its easiest direction, though a real polycrystal needs the harder ones too.", "clean_boundary": {"method": "r²SCAN", "crystal": "fcc", "sigma": 3, "disorientation_deg": 60.0, "energy_J_m2": 0.508, "excess_volume_A": 0.34, "work_of_separation_J_m2": 1.65, "roomiest_hole_radius_A": 2.2, "roomiest_hole_radius_in_the_bulk_A": 2.0, "repeat_in_coincidence_cells": 1, "found_by": "A search of 2,424 trials on interatomic potentials, ranked by the learned PET-MAD, varied the grains' slide, the boundary's number of atoms and its repeat, at the crystal's composition. r²SCAN relaxed the lowest candidates, and this is the lowest of those that ended soundly, or the simplest that ties with it."}, "doubts": ["Some of these results are doubtful; see the notes after them."], "in_the_perfect_crystal": [{"defect": "Cu on a site", "searched": {"PET-MAD": {"starts": 5, "forms": 1}, "r²SCAN": {"forms": 1}}, "forms": [{"form": "A", "Cu": {"neighbours_A": {"Al": [2.77, 2.77, 2.78, 2.78, 2.78, 2.78, 2.79, 2.79, 2.79, 2.79, 2.79, 2.79]}, "next_atom_beyond_those_A": 3.99, "Voronoi_volume_A3": 15.3, "from_the_nearest_Al_site_A": 0.01}, "over_the_lowest_form_eV": {"r²SCAN": 0.0}}], "lowest_form_over_the_lowest_state_of_Cu_here_eV": {"r²SCAN": 0.0, "PBEsol": 0.0, "RPBE": 0.0}}, {"defect": "Cu in place of Al, with one Al vacancy", "searched": {"PET-MAD": {"starts": 20, "forms": 4, "paths": 6}, "r²SCAN": {"forms": 4, "paths": 2}}, "forms": [{"form": "A", "Cu": {"neighbours_A": {"Al": [2.73, 2.75, 2.75, 2.75, 2.75, 2.75, 2.75, 2.76, 2.76, 2.78, 2.79]}, "next_atom_beyond_those_A": 3.96, "Voronoi_volume_A3": 15.8, "from_the_nearest_Al_site_A": 0.06}, "emptiest_Al_site_before_it_was_emptied": {"neighbours_A": {"Al": [2.82, 2.82, 2.82, 2.82, 2.82, 2.82, 2.82, 2.82, 2.82, 2.82, 2.82, 2.82]}, "next_atom_beyond_those_A": 3.99, "Voronoi_volume_A3": 15.9}, "nearest_atom_to_that_site_now_A": 2.71, "Cu_to_that_A": 2.89, "over_the_lowest_form_eV": {"r²SCAN": 0.0}}, {"form": "B", "Cu": {"neighbours_A": {"Al": [2.76, 2.77, 2.77, 2.77, 2.78, 2.78, 2.79, 2.79, 2.8, 2.8, 2.8, 2.82]}, "next_atom_beyond_those_A": 3.98, "Voronoi_volume_A3": 15.3, "from_the_nearest_Al_site_A": 0.04}, "emptiest_Al_site_before_it_was_emptied": {"neighbours_A": {"Al": [2.82, 2.82, 2.82, 2.82, 2.82, 2.82, 2.82, 2.82, 2.82, 2.82, 2.82, 2.82]}, "next_atom_beyond_those_A": 3.99, "Voronoi_volume_A3": 15.9}, "nearest_atom_to_that_site_now_A": 2.78, "Cu_to_that_A": 5.61, "over_the_lowest_form_eV": {"r²SCAN": 0.02}}], "lowest_form_over_the_lowest_state_of_Cu_here_eV": {"r²SCAN": 0.73, "PBEsol": 0.75, "RPBE": 0.64}, "main_hops": [{"hop": 1, "between_forms": ["A", "A"], "atoms_that_move_A": [["Cu", 2.95]], "Cu_at_the_top": {"neighbours_A": {"Al": [2.47, 2.47, 2.47, 2.47, 3.02, 3.02, 3.04, 3.04]}, "next_atom_beyond_those_A": 3.71, "Voronoi_volume_A3": 18.8}, "top_over_its_two_ends_eV": {"r²SCAN": [0.65, 0.65]}, "top_over_the_lowest_form_eV": {"r²SCAN": 0.65}}], "lowest_route_in_any_direction": {"hops_in_a_repeat": 4, "repeat_A": 2.83, "highest_hop": 1, "migration_barrier_eV": {"r²SCAN": 0.65, "PBEsol": 0.59, "RPBE": 0.51}}}, {"defect": "Cu as an interstitial, or on a site beside an interstitial Al atom", "not_calculated": "The learned potential put this defect's forms, and any routes that it found, over 1 eV above another's."}], "at_the_boundary": [{"defect": "Cu on a site", "searched": {"PET-MAD": {"starts": 26, "forms": 10}, "r²SCAN": {"forms": 3}}, "forms": [{"form": "A", "Cu": {"height_A": 1.69, "neighbours_A": {"Al": [2.62, 2.62, 2.68, 2.69, 2.7, 2.7, 2.71, 2.73, 2.74, 2.82, 2.83]}, "next_atom_beyond_those_A": 3.83, "Voronoi_volume_A3": 14.6, "from_the_nearest_Al_site_A": 0.03}, "over_the_lowest_form_eV": {"r²SCAN": 0.0}}], "lowest_form_over_the_lowest_state_of_Cu_here_eV": {"r²SCAN": 0.0, "PBEsol": 0.0, "RPBE": 0.0}}, {"defect": "Cu in place of Al, with one Al vacancy", "searched": {"PET-MAD": {"starts": 210, "forms": 183, "paths": 294}, "r²SCAN": {"forms": 14, "paths": 11, "further_tops_looked_at": 8}}, "forms": [{"form": "A", "Cu": {"height_A": 1.7, "neighbours_A": {"Al": [2.56, 2.59, 2.63, 2.64, 2.67, 2.68, 2.68, 2.69, 2.7, 2.77]}, "next_atom_beyond_those_A": 3.77, "Voronoi_volume_A3": 14.5, "from_the_nearest_Al_site_A": 0.05}, "emptiest_Al_site_before_it_was_emptied": {"height_A": 1.68, "neighbours_A": {"Al": [2.7, 2.7, 2.75, 2.75, 2.76, 2.77, 2.77, 2.81, 2.81, 2.82, 2.82]}, "next_atom_beyond_those_A": 3.82, "Voronoi_volume_A3": 15.6}, "nearest_atom_to_that_site_now_A": 2.51, "Cu_to_that_A": 2.87, "over_the_lowest_form_eV": {"r²SCAN": 0.0}}, {"form": "B", "Cu": {"height_A": 0.85, "neighbours_A": {"Al": [2.61, 2.63, 2.64, 2.64, 2.66, 2.67, 2.68, 2.7, 2.74]}, "next_atom_beyond_those_A": 3.57, "Voronoi_volume_A3": 15.6, "from_the_nearest_Al_site_A": 0.43, "Bader_charge_e": -1.33}, "emptiest_Al_site_before_it_was_emptied": {"height_A": 1.14, "neighbours_A": {"Al": [2.8, 2.8, 2.82, 2.82, 2.82, 2.82, 2.84, 2.84, 2.9, 2.9, 2.92]}, "next_atom_beyond_those_A": 3.69, "Voronoi_volume_A3": 17.3}, "nearest_atom_to_that_site_now_A": 2.24, "Cu_to_that_A": 2.86, "over_the_lowest_form_eV": {"r²SCAN": 0.56}}, {"form": "C", "Cu": {"height_A": 2.63, "neighbours_A": {"Al": [2.57, 2.58, 2.65, 2.7, 2.7, 2.71, 2.72, 2.82, 2.83]}, "next_atom_beyond_those_A": 3.41, "Voronoi_volume_A3": 17.5, "from_the_nearest_Al_site_A": 0.47}, "emptiest_Al_site_before_it_was_emptied": {"height_A": 0.65, "neighbours_A": {"Al": [2.79, 2.81, 2.81, 2.82, 2.82, 2.82, 2.82, 2.85, 2.86, 2.86, 3.14]}, "next_atom_beyond_those_A": 3.97, "Voronoi_volume_A3": 17.3}, "nearest_atom_to_that_site_now_A": 2.71, "Cu_to_that_A": 3.25, "over_the_lowest_form_eV": {"r²SCAN": 0.61}}, {"form": "D", "Cu": {"height_A": 0.67, "neighbours_A": {"Al": [2.67, 2.67, 2.7, 2.74, 2.74, 2.76, 2.76, 2.77, 2.78, 3.23]}, "next_atom_beyond_those_A": 3.94, "Voronoi_volume_A3": 18.1, "from_the_nearest_Al_site_A": 0.05, "Bader_charge_e": -0.79}, "emptiest_Al_site_before_it_was_emptied": {"height_A": 2.2, "neighbours_A": {"Al": [2.77, 2.77, 2.82, 2.82, 2.82, 2.82, 2.85, 2.92, 2.92, 2.99, 3.14]}, "next_atom_beyond_those_A": 3.69, "Voronoi_volume_A3": 17.8}, "nearest_atom_to_that_site_now_A": 2.64, "Cu_to_that_A": 2.86, "over_the_lowest_form_eV": {"r²SCAN": 0.63}}, {"form": "E", "Cu": {"height_A": 0.18, "neighbours_A": {"Al": [2.48, 2.55, 2.59, 2.61, 2.8, 2.81, 2.81, 2.93, 2.95]}, "next_atom_beyond_those_A": 3.81, "Voronoi_volume_A3": 17.7, "from_the_nearest_Al_site_A": 1.51}, "emptiest_Al_site_before_it_was_emptied": {"height_A": 0.65, "neighbours_A": {"Al": [2.79, 2.81, 2.81, 2.82, 2.82, 2.82, 2.82, 2.85, 2.86, 2.86, 3.14]}, "next_atom_beyond_those_A": 3.97, "Voronoi_volume_A3": 17.3}, "nearest_atom_to_that_site_now_A": 1.59, "Cu_to_that_A": 1.59, "host_atoms_well_off_their_sites": 2, "over_the_lowest_form_eV": {"r²SCAN": 0.78}}], "lowest_form_over_the_lowest_state_of_Cu_here_eV": {"r²SCAN": 0.39, "PBEsol": 0.39, "RPBE": 0.35}, "main_hops": [{"hop": 1, "between_forms": ["B", "B"], "atoms_that_move_A": [["Al", 2.57]], "Al_at_the_top": {"height_A": 0.93, "neighbours_A": {"Cu": [2.45], "Al": [2.59, 2.72, 2.72, 3.07, 3.08, 3.09, 3.17, 3.19, 3.2, 3.21]}, "next_atom_beyond_those_A": 3.95, "Voronoi_volume_A3": 19.3}, "top_over_its_two_ends_eV": {"r²SCAN": [0.27, 0.27]}, "top_over_the_lowest_form_eV": {"r²SCAN": 0.83}}, {"hop": 2, "between_forms": ["B", "E"], "atoms_that_move_A": [["Al", 2.27], ["Cu", 1.92], ["Al", 1.32], ["Al", 1.17], ["Al", 0.84]], "Cu_at_the_top": {"height_A": 0.37, "neighbours_A": {"Al": [2.5, 2.54, 2.55, 2.66, 2.7, 2.75]}, "next_atom_beyond_those_A": 3.07, "Voronoi_volume_A3": 17.9}, "top_over_its_two_ends_eV": {"r²SCAN": [0.3, 0.09]}, "top_over_the_lowest_form_eV": {"r²SCAN": 0.86}}, {"hop": 3, "between_forms": ["one that isn't listed", "one that isn't listed"], "atoms_that_move_A": [["Cu", 2.89]], "Cu_at_the_top": {"height_A": 1.15, "neighbours_A": {"Al": [2.46, 2.47, 2.49, 2.49]}, "next_atom_beyond_those_A": 2.85, "Voronoi_volume_A3": 18.0}, "top_over_the_lowest_form_eV": {"r²SCAN": 0.95}}, {"hop": 4, "between_forms": ["one that isn't listed", "one that isn't listed"], "atoms_that_move_A": [["Cu", 2.98]], "Cu_at_the_top": {"height_A": 2.15, "neighbours_A": {"Al": [2.43, 2.47, 2.5, 2.66, 2.72, 2.99]}, "next_atom_beyond_those_A": 3.27, "Voronoi_volume_A3": 19.4}, "top_over_the_lowest_form_eV": {"r²SCAN": 1.01}}, {"hop": 5, "between_forms": ["one that isn't listed", "C"], "atoms_that_move_A": [["Al", 2.44]], "Al_at_the_top": {"height_A": 2.02, "neighbours_A": {"Cu": [2.48], "Al": [2.61, 2.64, 2.7, 2.74]}, "next_atom_beyond_those_A": 3.33, "Voronoi_volume_A3": 20.8}, "top_over_the_lowest_form_eV": {"r²SCAN": 1.04}}, {"hop": 6, "between_forms": ["D", "C"], "atoms_that_move_A": [["Cu", 3.26]], "Cu_at_the_top": {"height_A": 1.06, "neighbours_A": {"Al": [2.52, 2.55, 2.73, 2.76, 2.76, 2.81, 2.92]}, "next_atom_beyond_those_A": 3.52, "Voronoi_volume_A3": 20.1, "Bader_charge_e": -0.77}, "top_over_its_two_ends_eV": {"r²SCAN": [0.41, 0.43]}, "top_over_the_lowest_form_eV": {"r²SCAN": 1.04}}], "lowest_route_along_[1-10]": {"hops_in_a_repeat": 3, "repeat_A": {"[1-10]": 2.82, "[11-1]": 0.0}, "highest_hop": 2, "migration_barrier_eV": {"r²SCAN": 0.86, "PBEsol": 0.83, "RPBE": 0.69}}, "lowest_route_along_[11-1]": {"hops_in_a_repeat": 11, "repeat_A": {"[1-10]": 0.0, "[11-1]": 6.92}, "highest_hop": 6, "migration_barrier_eV": {"r²SCAN": 1.04, "PBEsol": 1.1, "RPBE": 0.9}}}, {"defect": "Cu as an interstitial, or on a site beside an interstitial Al atom", "searched": {"PET-MAD": {"starts": 163, "forms": 36, "paths": 382}, "r²SCAN": {"forms": 7, "paths": 8, "further_tops_looked_at": 8}}, "forms": [{"form": "A", "Cu": {"height_A": 0.64, "neighbours_A": {"Al": [2.34, 2.4, 2.4, 2.5, 2.5, 2.57, 2.6, 2.61]}, "next_atom_beyond_those_A": 3.39, "Voronoi_volume_A3": 13.1, "from_the_nearest_Al_site_A": 1.93}, "over_the_lowest_form_eV": {"r²SCAN": 0.0}}, {"form": "B", "Cu": {"height_A": 0.4, "neighbours_A": {"Al": [2.38, 2.39, 2.4, 2.44, 2.45, 2.55, 2.55, 2.64]}, "next_atom_beyond_those_A": 3.27, "Voronoi_volume_A3": 12.7, "from_the_nearest_Al_site_A": 2.02, "Bader_charge_e": -3.06}, "over_the_lowest_form_eV": {"r²SCAN": 0.09}}, {"form": "C", "Cu": {"height_A": 1.94, "neighbours_A": {"Al": [2.38, 2.45, 2.45, 2.56, 2.56, 2.75, 2.75, 2.86, 2.87, 2.89]}, "next_atom_beyond_those_A": 3.42, "Voronoi_volume_A3": 13.8, "from_the_nearest_Al_site_A": 0.37}, "Al_atom_farthest_off_a_site": {"height_A": 0.09, "neighbours_A": {"Cu": [2.38], "Al": [2.6, 2.6, 2.67, 2.67, 2.75, 2.75, 2.84, 3.1, 3.12, 3.14]}, "next_atom_beyond_those_A": 3.7, "Voronoi_volume_A3": 15.2, "from_the_nearest_Al_site_A": 1.79}, "Cu_to_that_A": 2.38, "host_atoms_well_off_their_sites": 3, "over_the_lowest_form_eV": {"r²SCAN": 0.69}}, {"form": "D", "Cu": {"height_A": 1.64, "neighbours_A": {"Al": [2.61, 2.68, 2.69, 2.7, 2.75, 2.76, 2.78, 2.79, 2.79, 2.8, 2.96, 2.97]}, "next_atom_beyond_those_A": 3.92, "Voronoi_volume_A3": 15.0, "from_the_nearest_Al_site_A": 0.06}, "Al_atom_farthest_off_a_site": {"height_A": 0.64, "neighbours_A": {"Al": [2.45, 2.52, 2.52, 2.68, 2.68, 2.75, 2.76], "Cu": [2.61]}, "next_atom_beyond_those_A": 3.35, "Voronoi_volume_A3": 15.1, "from_the_nearest_Al_site_A": 1.9}, "Cu_to_that_A": 2.61, "host_atoms_well_off_their_sites": 1, "over_the_lowest_form_eV": {"r²SCAN": 1.08}}, {"form": "E", "Cu": {"height_A": 0.75, "neighbours_A": {"Al": [2.61, 2.64, 2.66, 2.68, 2.7, 2.75, 2.76, 2.77, 2.78, 3.08, 3.24]}, "next_atom_beyond_those_A": 3.89, "Voronoi_volume_A3": 15.6, "from_the_nearest_Al_site_A": 0.28}, "Al_atom_farthest_off_a_site": {"height_A": 0.64, "neighbours_A": {"Al": [2.47, 2.5, 2.63, 2.68, 2.68, 2.76, 2.76, 2.82, 2.91, 3.17]}, "next_atom_beyond_those_A": 3.72, "Voronoi_volume_A3": 15.3, "from_the_nearest_Al_site_A": 1.85}, "Cu_to_that_A": 4.58, "host_atoms_well_off_their_sites": 1, "over_the_lowest_form_eV": {"r²SCAN": 1.17}}], "lowest_form_over_the_lowest_state_of_Cu_here_eV": {"r²SCAN": 0.04, "PBEsol": 0.04, "RPBE": 0.08}, "main_hops": [{"hop": 1, "between_forms": ["A", "A"], "atoms_that_move_A": [["Cu", 2.77]], "Cu_at_the_top": {"height_A": 0.52, "neighbours_A": {"Al": [2.29, 2.33, 2.44, 2.45, 2.52, 2.72, 2.72]}, "next_atom_beyond_those_A": 3.31, "Voronoi_volume_A3": 14.3}, "top_over_its_two_ends_eV": {"r²SCAN": [0.76, 0.76]}, "top_over_the_lowest_form_eV": {"r²SCAN": 0.76}}, {"hop": 2, "between_forms": ["E", "A"], "atoms_that_move_A": [["Cu", 2.91], ["Al", 2.55], ["Al", 2.29], ["Al", 0.85]], "Cu_at_the_top": {"height_A": 0.94, "neighbours_A": {"Al": [2.49, 2.54, 2.54, 2.61, 2.66, 2.66, 2.69]}, "next_atom_beyond_those_A": 3.06, "Voronoi_volume_A3": 15.8}, "top_over_its_two_ends_eV": {"r²SCAN": [0.19, 1.35]}, "top_over_the_lowest_form_eV": {"r²SCAN": 1.35}}, {"hop": 3, "between_forms": ["E", "B"], "atoms_that_move_A": [["Al", 2.49], ["Al", 2.09], ["Cu", 1.88], ["Al", 0.81]], "Cu_at_the_top": {"height_A": 0.23, "neighbours_A": {"Al": [2.43, 2.52, 2.53, 2.56, 2.64, 2.65, 2.75, 2.93, 3.04]}, "next_atom_beyond_those_A": 3.18, "Voronoi_volume_A3": 14.7}, "top_over_its_two_ends_eV": {"r²SCAN": [0.26, 1.34]}, "top_over_the_lowest_form_eV": {"r²SCAN": 1.43}}, {"hop": 4, "between_forms": ["C", "D"], "atoms_that_move_A": [["Al", 2.3], ["Al", 2.24], ["Al", 1.01], ["Al", 0.98]], "Al_at_the_top": {"height_A": 0.52, "neighbours_A": {"Al": [2.46, 2.5, 2.64, 2.72, 2.73, 2.86, 3.08], "Cu": [2.6]}, "next_atom_beyond_those_A": 3.15, "Voronoi_volume_A3": 16.0}, "top_over_its_two_ends_eV": {"r²SCAN": [0.76, 0.37]}, "top_over_the_lowest_form_eV": {"r²SCAN": 1.45}}, {"hop": 5, "between_forms": ["one that isn't listed", "D"], "atoms_that_move_A": [["Al", 3.25]], "Al_at_the_top": {"height_A": 0.38, "neighbours_A": {"Al": [2.45, 2.49, 2.56, 2.65, 2.75, 2.89, 2.94, 3.19, 3.19], "Cu": [2.76]}, "next_atom_beyond_those_A": 3.53, "Voronoi_volume_A3": 16.3}, "top_over_the_lowest_form_eV": {"r²SCAN": 1.46}}], "lowest_route_along_[1-10]": {"hops_in_a_repeat": 1, "repeat_A": {"[1-10]": 2.82, "[11-1]": 0.0}, "highest_hop": 1, "migration_barrier_eV": {"r²SCAN": 0.76, "PBEsol": 0.63, "RPBE": 0.57}}, "lowest_route_along_[11-1]": {"hops_in_a_repeat": 7, "repeat_A": {"[1-10]": 0.0, "[11-1]": 6.92}, "highest_hop": 5, "migration_barrier_eV": {"r²SCAN": 1.46, "PBEsol": 1.26, "RPBE": 1.12}}}], "result": {"in the perfect crystal": {"carried_in_r²SCAN_by": "Cu in place of Al, with one Al vacancy", "activation_energy_eV": {"r²SCAN": 1.39, "PBEsol": 1.34, "RPBE": 1.14}}, "along [1-10]": {"carried_in_r²SCAN_by": "Cu as an interstitial, or on a site beside an interstitial Al atom", "activation_energy_eV": {"r²SCAN": 0.8, "PBEsol": 0.67, "RPBE": 0.66}}, "along [11-1]": {"carried_in_r²SCAN_by": "Cu in place of Al, with one Al vacancy", "activation_energy_eV": {"r²SCAN": 1.43, "PBEsol": 1.3, "RPBE": 1.21}}, "segregation_energy_eV_negative_if_bound": {"r²SCAN": -0.23, "PBEsol": -0.24, "RPBE": -0.19}, "easiest_top_over_the_lowest_state_in_the_perfect_crystal_eV": {"r²SCAN": 0.57, "PBEsol": 0.43, "RPBE": 0.47}, "easiest_direction_less_the_perfect_crystal_eV": {"r²SCAN": -0.58, "PBEsol": -0.67, "RPBE": -0.48}, "agreement": "The methods agree on the sign. In r²SCAN, PBEsol and RPBE the activation energy is lower along the boundary. They span 0.19 eV, or 28% of the largest.", "with_the_segregation_energy_counted": {"about": "That difference plus the segregation energy is the change in the activation energy of the flux of Cu, while it's dilute and in equilibrium with the perfect crystal. A strongly bound one soon fills its sites, and then gains less.", "easiest_direction_less_the_perfect_crystal_eV": {"r²SCAN": -0.81, "PBEsol": -0.91, "RPBE": -0.67}, "agreement": "The methods agree on the sign. In r²SCAN, PBEsol and RPBE that flux has a lower activation energy along the boundary. They span 0.24 eV, or 26% of the largest."}, "log10_rates": {"about": "The common logarithm of (kT/h) exp(−E/kT), per second, with that activation energy as E. The prefactor is assumed, and entropies and correlation are left out, so it may be off by a few powers of ten.", "at_100_C": {"easiest direction": {"r²SCAN": 2.1, "PBEsol": 3.8, "RPBE": 4.0, "spread": 1.9}, "perfect crystal": {"r²SCAN": -5.9, "PBEsol": -5.2, "RPBE": -2.5, "spread": 3.4}}, "at_400_C": {"easiest direction": {"r²SCAN": 7.2, "PBEsol": 8.1, "RPBE": 8.2, "spread": 1.0}, "perfect crystal": {"r²SCAN": 2.7, "PBEsol": 3.1, "RPBE": 4.6, "spread": 1.9}}}}, "structures": {"of": "Cu as an interstitial, or on a site beside an interstitial Al atom, at the boundary, relaxed in r²SCAN", "cell_A": [[5.6493, 6.9189, 0.0], [-5.6493, 6.9189, 0.0], [0.0, 0.0, 26.7754]], "boundary_at_z_A": 13.39, "symbols": "Al Al Al Al Al Al Al Al Al Al Al Al Al Al Al Al Al Al Al Al Al Al Al Al Al Al Al Al Al Al Al Al Al Al Al Al Al Al Al Al Al Al Al Al Al Al Al Al Al Al Al Al Al Al Al Al Al Al Al Al Al Al Al Al Al Al Al Al Al Al Al Al Al Al Al Al Al Al Al Al Al Al Al Al Al Al Al Al Al Al Al Al Al Al Al Al Al Al Al Al Al Al Al Al Al Al Al Al Al Al Al Al Al Al Al Al Al Al Al Al Al Al Al Al Al Al Al Al Cu", "lowest_form_A": [[-0.71, 11.77, 0.65], [-2.12, 9.58, 1.68], [-2.12, 13.43, 25.64], [-0.71, 8.85, 26.27], [2.12, 4.85, 0.65], [0.71, 2.66, 1.68], [0.71, 6.51, 25.64], [2.12, 1.93, 26.27], [2.12, 11.77, 0.65], [0.71, 9.58, 1.68], [0.71, 13.43, 25.64], [2.12, 8.85, 26.27], [4.94, 11.77, 0.65], [3.53, 9.58, 1.68], [3.53, 13.43, 25.64], [4.94, 8.85, 26.27], [-0.71, 7.25, 2.16], [-2.12, 11.93, 3.12], [-0.71, 9.62, 4.03], [-2.12, 7.31, 4.7], [-0.71, 11.95, 5.56], [-2.12, 9.63, 6.42], [-0.71, 7.34, 7.17], [-2.12, 11.95, 8.0], [-0.71, 9.66, 8.86], [-2.16, 7.35, 9.58], [-0.72, 11.97, 10.45], [-2.15, 9.71, 11.31], [-0.72, 7.46, 11.85], [-2.13, 12.04, 12.9], [-2.14, 8.77, 14.06], [-0.73, 11.02, 15.0], [-2.12, 13.42, 15.65], [-0.73, 8.78, 16.61], [-2.13, 11.11, 17.43], [-0.72, 13.43, 18.18], [-2.14, 8.82, 19.03], [-0.72, 11.13, 19.86], [-2.12, 13.44, 20.68], [-0.71, 8.83, 21.46], [-2.12, 11.13, 22.3], [-0.7, 13.45, 23.14], [-2.12, 8.83, 23.88], [-0.7, 11.14, 24.71], [2.12, 0.33, 2.16], [0.71, 5.01, 3.12], [2.12, 2.7, 4.03], [0.7, 0.39, 4.69], [2.12, 5.03, 5.56], [0.7, 2.72, 6.41], [2.1, 0.42, 7.16], [0.7, 5.03, 7.99], [2.11, 2.74, 8.84], [0.68, 0.43, 9.63], [2.11, 5.06, 10.42], [0.68, 2.74, 11.25], [2.08, 0.47, 12.09], [0.74, 4.97, 12.82], [0.69, 2.0, 14.03], [2.12, 4.16, 15.04], [0.79, 6.48, 15.88], [2.08, 1.88, 16.57], [0.69, 4.18, 17.45], [2.14, 6.51, 18.25], [0.68, 1.89, 19.02], [2.11, 4.2, 19.86], [0.7, 6.52, 20.68], [2.11, 1.91, 21.46], [0.71, 4.22, 22.3], [2.12, 6.53, 23.13], [0.7, 1.91, 23.88], [2.12, 4.22, 24.71], [2.12, 7.25, 2.16], [0.7, 11.93, 3.12], [2.12, 9.62, 4.03], [0.71, 7.31, 4.7], [2.11, 11.95, 5.56], [0.7, 9.64, 6.42], [2.12, 7.34, 7.16], [0.69, 11.95, 8.0], [2.11, 9.66, 8.84], [0.72, 7.35, 9.58], [2.1, 11.98, 10.42], [0.71, 9.71, 11.32], [2.12, 7.39, 12.09], [0.68, 12.04, 12.9], [0.69, 8.76, 14.06], [2.07, 11.08, 15.04], [0.66, 13.42, 15.65], [2.11, 8.79, 16.57], [0.68, 11.11, 17.43], [2.07, 13.43, 18.26], [0.7, 8.82, 19.03], [2.1, 11.12, 19.86], [0.69, 13.44, 20.68], [2.11, 8.83, 21.46], [0.7, 11.14, 22.3], [2.12, 13.45, 23.14], [0.71, 8.83, 23.88], [2.12, 11.14, 24.71], [4.94, 7.25, 2.16], [3.53, 11.93, 3.12], [4.94, 9.62, 4.03], [3.53, 7.31, 4.69], [4.94, 11.95, 5.56], [3.52, 9.64, 6.41], [4.94, 7.33, 7.17], [3.52, 11.95, 7.99], [4.93, 9.65, 8.83], [3.53, 7.34, 9.63], [4.93, 11.96, 10.39], [3.53, 9.65, 11.25], [4.93, 7.39, 12.14], [3.45, 11.88, 12.82], [3.51, 8.92, 14.02], [4.92, 11.14, 15.06], [3.4, 13.4, 15.89], [4.92, 8.79, 16.54], [3.51, 11.1, 17.45], [4.93, 13.43, 18.25], [3.53, 8.81, 19.02], [4.93, 11.13, 19.86], [3.52, 13.44, 20.68], [4.93, 8.83, 21.46], [3.53, 11.14, 22.3], [4.94, 13.44, 23.14], [3.53, 8.83, 23.88], [4.95, 11.14, 24.71], [-0.74, 6.58, 14.03]], "top_of_the_easiest_route_A": [[-0.71, 11.77, 0.65], [-2.12, 9.58, 1.68], [-2.12, 13.43, 25.64], [-0.71, 8.85, 26.27], [2.12, 4.85, 0.65], [0.71, 2.66, 1.68], [0.71, 6.51, 25.64], [2.12, 1.93, 26.27], [2.12, 11.77, 0.65], [0.71, 9.58, 1.68], [0.71, 13.43, 25.64], [2.12, 8.85, 26.27], [4.94, 11.77, 0.65], [3.53, 9.58, 1.68], [3.53, 13.43, 25.64], [4.94, 8.85, 26.27], [-0.71, 7.24, 2.18], [-2.12, 11.9, 3.12], [-0.71, 9.56, 4.03], [-2.12, 7.25, 4.72], [-0.71, 11.86, 5.56], [-2.13, 9.53, 6.41], [-0.71, 7.23, 7.2], [-2.13, 11.82, 7.99], [-0.72, 9.52, 8.84], [-2.13, 7.21, 9.66], [-0.72, 11.81, 10.42], [-2.13, 9.53, 11.27], [-0.69, 7.26, 12.11], [-2.14, 11.81, 12.83], [-2.13, 8.97, 14.06], [-0.71, 11.27, 15.06], [-2.13, 13.58, 15.66], [-0.69, 9.0, 16.6], [-2.14, 11.26, 17.46], [-0.73, 13.57, 18.18], [-2.13, 8.94, 19.03], [-0.72, 11.24, 19.87], [-2.12, 13.53, 20.66], [-0.71, 8.92, 21.47], [-2.12, 11.21, 22.3], [-0.72, 13.5, 23.15], [-2.12, 8.87, 23.88], [-0.7, 11.16, 24.72], [2.12, 0.32, 2.18], [0.71, 4.98, 3.12], [2.12, 2.64, 4.02], [0.71, 0.33, 4.72], [2.12, 4.95, 5.56], [0.7, 2.62, 6.41], [2.11, 0.31, 7.2], [0.7, 4.92, 7.99], [2.11, 2.6, 8.84], [0.67, 0.29, 9.65], [2.1, 4.89, 10.42], [0.67, 2.6, 11.26], [2.06, 0.34, 12.12], [0.68, 4.9, 12.81], [0.67, 2.13, 14.02], [2.08, 4.35, 15.06], [0.67, 6.7, 15.65], [2.07, 2.08, 16.6], [0.67, 4.36, 17.45], [2.11, 6.65, 18.18], [0.68, 2.03, 19.03], [2.11, 4.32, 19.87], [0.72, 6.62, 20.71], [2.11, 2.0, 21.47], [0.71, 4.28, 22.31], [2.12, 6.58, 23.15], [0.7, 1.95, 23.88], [2.12, 4.24, 24.72], [2.12, 7.24, 2.17], [0.71, 11.9, 3.12], [2.12, 9.56, 4.02], [0.7, 7.25, 4.71], [2.12, 11.87, 5.56], [0.7, 9.54, 6.41], [2.11, 7.22, 7.18], [0.69, 11.83, 7.99], [2.1, 9.52, 8.81], [0.71, 7.21, 9.65], [2.09, 11.82, 10.38], [0.71, 9.52, 11.26], [2.09, 7.23, 12.26], [0.69, 11.82, 12.81], [0.71, 9.05, 14.03], [2.14, 11.32, 15.06], [0.71, 13.62, 15.66], [2.11, 8.96, 16.54], [0.7, 11.28, 17.45], [2.04, 13.56, 18.33], [0.71, 8.95, 19.03], [2.11, 11.24, 19.89], [0.68, 13.54, 20.71], [2.12, 8.91, 21.47], [0.7, 11.2, 22.31], [2.12, 13.5, 23.15], [0.71, 8.87, 23.88], [2.12, 11.16, 24.72], [4.94, 7.24, 2.18], [3.53, 11.9, 3.12], [4.94, 9.56, 4.03], [3.53, 7.25, 4.71], [4.94, 11.87, 5.56], [3.52, 9.54, 6.41], [4.93, 7.22, 7.18], [3.52, 11.84, 7.99], [4.94, 9.52, 8.81], [3.52, 7.15, 9.63], [4.93, 11.82, 10.38], [3.52, 9.35, 11.16], [4.93, 7.23, 12.26], [3.5, 11.41, 12.66], [3.52, 8.98, 14.03], [4.88, 11.32, 15.06], [3.52, 13.66, 16.18], [4.92, 8.96, 16.54], [3.51, 11.23, 17.5], [5.0, 13.57, 18.33], [3.52, 8.92, 19.02], [4.93, 11.24, 19.89], [3.52, 13.54, 20.71], [4.93, 8.91, 21.47], [3.53, 11.21, 22.31], [4.94, 13.5, 23.15], [3.53, 8.88, 23.88], [4.95, 11.16, 24.72], [-2.14, 6.45, 13.91]]}, "notes_on_the_results": {"doubts": ["For Cu in place of Al, with one Al vacancy, at the boundary: its highest hop along [1-10] moves 5 atoms at once, by 7.5 Å in all, in a cell only 8.9 Å wide, so its barrier may depend on that width."]}, "run_times": ["search for forms and paths on the learned potential PET-MAD, 22 runs (107 to 129 atoms): 2 to 792 s each on 8 vCPUs (AMD EPYC, Intel Xeon).", "search for forms and paths on the learned potential PET-MAD, 2 runs (127 to 129 atoms): 1,275 to 2,043 s each on 16 vCPUs (Intel Xeon).", "r²SCAN relaxations of forms, paths and saddles in the DFT code, 46 runs (107 to 129 atoms): 34 to 905 s each on 8 vCPUs (AMD EPYC, Intel Xeon).", "r²SCAN single point, with a search for lower electronic states, in the DFT code, 23 runs (127 to 129 atoms): 17 to 40 s each on one H100.", "PBEsol stresses of the perfect crystal, for its lattice, in the DFT code (1 atoms): 4 s on 16 vCPUs (AMD EPYC).", "PBEsol single point, with a search for lower electronic states, in the DFT code, 11 runs (127 to 129 atoms): 13 to 20 s each on one H100.", "RPBE stresses of the perfect crystal, for its lattice, in the DFT code (1 atoms): 4 s on 16 vCPUs (AMD EPYC).", "RPBE single point, with a search for lower electronic states, in the DFT code, 11 runs (127 to 129 atoms): 12 to 27 s each on one H100.", "r²SCAN single point, with a search for lower electronic states, in the DFT code, 5 runs (107 to 108 atoms): 103 to 130 s each on 8 vCPUs (AMD EPYC).", "PBEsol single point, with a search for lower electronic states, in the DFT code, 5 runs (107 to 108 atoms): 45 to 67 s each on 8 vCPUs (AMD EPYC).", "RPBE single point, with a search for lower electronic states, in the DFT code, 5 runs (107 to 108 atoms): 45 to 63 s each on 8 vCPUs (AMD EPYC)."]}